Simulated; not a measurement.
{"material": "Cc BiScO₃(010) on F-43m InP(110)", "family": "junctions of semiconductors and insulators", "design": {"substrate": "InP", "film": "BiScO3", "fit": 1}, "method": "One abrupt interface between two stoichiometric slabs in vacuum, at 0 K, with the film strained to the substrate. Indices are on the axes of each space group's standard setting. Each crystal was relaxed beforehand in r²SCAN+rVV10 in VASP. The learned potential PET-MAD ranked its faces and endings, and with D3 chose the arrangement, and but for magnetic metals and some other magnets set the film's thinning and inner displacements and each slab's far face, which DFT holds as they are. r²SCAN+rVV10 in our DFT code (PAW, 480 eV, dipole correction) relaxed up to 6 Å on each side of the interface, and the same atoms of each slab alone, for up to three pairs of endings. The values are those of the pair with the highest work of separation less the cost of its two cuts, which is the potential's less what the bare slabs gain in DFT. Band edges are those of the unstrained bulk crystals in HSE06, plus any spin–orbit shift from r²SCAN in VASP, lined up by the atoms' potentials in each slab's middle, and followed to the interface along any field there.", "check_against_measurements": {"summary": "The valence offsets were compared with published measurements on 103 pairs, whatever face was measured, and the conduction offsets on 40, many of them derived from measured gaps. They were 0.91 and 0.93 eV off (root mean square). Half of the valence offsets were within 0.38 eV, but 19 missed by over 1 eV, and the worst by 3.9 eV. Sorted afterwards, those with a face that is said to be made neutral by a partly filled plane, or with a warning of a field, did no better than predicting no change, and those with a gap of over 6 eV were about 1.2 eV off. The work and the dipole are unchecked. About a fifth of the library was added after this comparison: most of its magnets, ordered alloys and semimetals, every crystal of over 24 atoms, and those with Pr, Nd or a noble gas.", "properties": {"valence offset": {"bar": "missed, with a mean error in a change of 0.92 eV, against a bar of 0.35 and 1.76 for predicting no change", "least_change_taken_as_resolved": "0.95 eV"}, "conduction offset": {"bar": "missed, with a mean error in a change of 0.70 eV, against a bar of 0.35 and 1.42 for predicting no change", "least_change_taken_as_resolved": "0.95 eV"}}}, "known_limit": "Our DFT code often warns that a k-mesh, which is shifted off Γ, lacks the crystal's symmetry. For 107 bulk crystals with that warning, the HSE06 gaps were within 0.1 eV of VASP's. Its effect on the slabs is untested.", "warnings": ["Nothing tests how far the two crystals would react in time, or whether this interface could be grown. Other faces, endings or oxygen contents can give very different values."], "caution": "Some of these results are doubtful; see the notes after them.", "substrate": {"formula": "InP", "space_group": "F-43m", "lattice_lengths_A": [5.886, 5.886, 5.886], "face": "(110)", "cells_in_the_ending": 1, "outer_planes_before_relaxing": "InP, InP at 2.1 Å", "on_the_relaxed_bare_face": "each element's outermost atom lies at a depth of 0.0 Å for P and 0.7 Å for In", "hse06_gap_eV": 1.38, "r2scan_rvv10_gap_without_spin_orbit_coupling_eV": 1.06, "spin_orbit_coupling_included": true, "bare_ionisation_energy_eV": 5.61, "bare_electron_affinity_eV": 4.23}, "film": {"formula": "BiScO3", "space_group": "Cc", "lattice_lengths_A": [9.855, 5.791, 10.05], "face": "(010)", "cells_in_the_ending": 1, "outer_planes_before_relaxing": "O₄, Bi₂O₂ at 0.9 Å, Sc₄ at 1.3 Å, Bi₂O₂ at 1.7 Å", "on_the_relaxed_bare_face": "each element's outermost atom lies at a depth of 0.0 Å for Bi, 0.3 Å for O and 1.5 Å for Sc", "note": "The lattice lengths are the unstrained crystal's, and the bare levels the strained film's.", "hse06_gap_eV": 3.59, "r2scan_rvv10_gap_without_spin_orbit_coupling_eV": 3.1, "spin_orbit_coupling_included": true, "bare_ionisation_energy_eV": 6.54, "bare_electron_affinity_eV": 2.95}, "fit": "1 cell of BiScO₃(010) on 4 of InP(110), with [100] along [1-1-1], in 98.0 Å² and 228 atoms; the film is strained by +3.6% and +0.6% in the plane and −0.9% along its normal", "values": {"valence_offset_eV": -2.11, "conduction_offset_eV": 0.09, "work_of_separation_J_per_m2": 0.97, "shortest_distance_across_A": 2.11, "interface_dipole_eV": -1.19, "alignment": "between types I and II, as the two conduction edges are nearly level"}, "standard_errors": {}, "definitions": {"valence_offset_eV": "The film's valence edge less the substrate's.", "conduction_offset_eV": "The film's conduction edge less the substrate's.", "work_of_separation_J_per_m2": "The energy to part the interface into two relaxed slabs, with the film still strained.", "shortest_distance_across_A": "The shortest distance between an atom of the substrate and one of the film.", "interface_dipole_eV": "How far joining raises the film's levels against the substrate's, from where a common vacuum level puts them."}, "search": ["the learned potential PET-MAD, with D3's dispersion, relaxed 32 placings, and has a work of separation of 1.01 J/m² for this one", "InP ends, before relaxing and in one cell of its face, in InP, InP at 2.1 Å", "BiScO₃ ends, before relaxing and in one cell of its face, in O₄, Bi₂O₂ at 0.9 Å, Sc₄ at 1.3 Å, Bi₂O₂ at 1.7 Å"], "other_endings": [], "bonding": "shortest distance across 2.11 Å (O–In, the film's atom first); contacts within 1.17 times their covalent radii and 0.7 Å of both atoms' shortest: O–In 5.1 per nm² at 2.11–2.37 Å, Bi–P 2.0 per nm² at 2.57–2.63 Å", "structure": {"cell_A": [[8.324, 5.886, 0.0], [-8.324, 5.886, 0.0], [0.0, 0.0, 56.0]], "symbols": "In P In P In P In P In P In P In P In P In P In P In P In P In P In P In P In P In P In P In P In P In P In P In P In P In P In P In P In P In P In P In P In P In P In P In P In P In P In P In P In P In P In P In P In P O O O O O O Bi Bi Sc Sc Sc Sc Bi Bi O O O O O O O O O O O O Bi Bi Sc Sc Sc Sc Bi Bi O O O O O O O O O O O O Bi Bi Sc Sc Sc Sc Bi Bi O O O O O O O O O O O O Bi Bi Sc Sc Sc Sc Bi Bi O O O O O O O O O O O O Bi Bi Sc Sc Sc Sc Bi Bi O O O O O O O O O O O O Bi Bi Sc Sc Sc Sc Bi Bi O O O O O O O O O O O O Bi Bi Sc Sc Sc Sc Bi Bi O O O O O O", "substrate_atoms": 88, "positions_from_the_learned_potential_A": [[-4.16, 5.47, 7.33], [-2.08, 10.12, 6.67], [-2.08, 8.82, 8.89], [-4.16, 7.35, 8.99], [-4.16, 5.87, 11.09], [-2.08, 10.27, 11.03], [-2.08, 8.83, 13.13], [-4.16, 7.36, 13.13], [-4.16, 5.89, 15.21], [-2.08, 10.3, 15.21], [-2.08, 8.83, 17.29], [-4.16, 7.36, 17.29], [-4.16, 5.89, 19.37], [-2.08, 10.3, 19.37], [-2.08, 8.83, 21.46], [-4.16, 7.36, 21.46], [-4.18, 5.84, 23.51], [6.23, 4.47, 23.45], [-2.04, 8.71, 25.35], [-4.21, 7.42, 25.51], [-4.2, 5.94, 27.54], [-1.89, 10.29, 27.25], [-0.0, 11.35, 7.33], [2.08, 4.23, 6.67], [2.08, 2.93, 8.89], [0.0, 1.47, 8.99], [0.0, 11.75, 11.09], [2.08, 4.38, 11.03], [2.08, 2.94, 13.13], [0.0, 1.47, 13.13], [0.0, 0.0, 15.21], [2.08, 4.41, 15.21], [2.08, 2.94, 17.29], [0.0, 1.47, 17.29], [0.0, 0.0, 19.37], [2.08, 4.41, 19.37], [2.08, 2.94, 21.46], [0.0, 1.47, 21.46], [0.01, 0.03, 23.57], [2.1, 4.45, 23.49], [1.99, 2.95, 25.52], [-0.04, 1.47, 25.67], [-8.04, 5.81, 27.73], [1.88, 4.49, 27.55], [-0.0, 5.47, 7.33], [2.08, 10.12, 6.67], [2.08, 8.82, 8.89], [0.0, 7.35, 8.99], [0.0, 5.87, 11.09], [2.08, 10.27, 11.03], [2.08, 8.83, 13.13], [0.0, 7.36, 13.13], [0.0, 5.89, 15.21], [2.08, 10.3, 15.21], [2.08, 8.83, 17.29], [0.0, 7.36, 17.29], [0.0, 5.89, 19.37], [2.08, 10.3, 19.37], [2.08, 8.83, 21.46], [0.0, 7.36, 21.46], [-0.01, 5.84, 23.51], [2.06, 10.28, 23.56], [2.12, 8.89, 25.74], [0.07, 7.36, 25.54], [-0.34, 6.02, 27.64], [-6.07, 4.29, 27.9], [4.16, 5.47, 7.33], [-2.08, 4.23, 6.67], [-2.08, 2.93, 8.89], [4.16, 7.35, 8.99], [4.16, 5.87, 11.09], [-2.08, 4.38, 11.03], [-2.08, 2.94, 13.13], [4.16, 7.36, 13.13], [4.16, 5.89, 15.21], [-2.08, 4.41, 15.21], [-2.08, 2.94, 17.29], [4.16, 7.36, 17.29], [4.16, 5.89, 19.37], [-2.08, 4.41, 19.37], [-2.08, 2.94, 21.46], [4.16, 7.36, 21.46], [4.16, 5.95, 23.58], [-2.09, 4.37, 23.6], [-2.1, 3.01, 25.82], [4.17, 7.37, 25.72], [4.19, 5.54, 27.51], [-2.21, 4.41, 27.97], [-3.6, 5.41, 49.33], [0.51, 7.99, 49.28], [3.66, 8.24, 48.94], [-0.51, 4.77, 48.98], [6.4, 6.9, 48.38], [-6.3, 6.92, 48.14], [-2.37, 3.97, 48.5], [1.89, 9.21, 48.45], [-0.08, 0.79, 47.76], [-4.28, 6.51, 47.9], [4.44, 6.78, 47.85], [0.11, 6.42, 48.12], [2.04, 3.33, 47.68], [-2.06, 9.46, 47.58], [2.29, 5.99, 47.62], [-1.87, 7.07, 47.52], [-0.25, 10.83, 46.79], [-4.19, 8.45, 47.12], [0.16, 2.51, 46.75], [4.95, 5.06, 46.64], [1.03, 8.25, 46.54], [-3.67, 5.22, 46.43], [-0.08, 5.58, 46.1], [4.07, 7.81, 46.15], [2.23, 3.86, 45.54], [-1.88, 8.95, 45.47], [2.15, 6.65, 45.6], [-1.95, 6.53, 45.46], [4.27, 3.72, 45.17], [0.18, 9.64, 45.14], [0.09, 3.71, 45.09], [-4.06, 3.66, 45.06], [6.27, 6.52, 44.77], [-6.14, 6.77, 44.69], [-1.96, 3.23, 44.72], [2.21, 10.15, 44.69], [-4.45, 7.93, 43.9], [-0.41, 11.19, 43.88], [4.64, 5.33, 43.88], [0.64, 2.12, 43.84], [-3.51, 5.07, 43.51], [0.47, 8.27, 43.47], [3.74, 8.26, 43.46], [-0.29, 4.99, 43.44], [6.34, 7.15, 42.61], [-6.14, 6.13, 42.61], [-1.98, 3.81, 42.61], [2.14, 9.46, 42.6], [0.09, 0.75, 42.26], [-4.06, 6.64, 42.25], [4.26, 6.64, 42.23], [0.09, 6.64, 42.22], [2.14, 3.57, 41.88], [-1.98, 9.7, 41.87], [2.18, 6.12, 41.87], [-1.98, 7.15, 41.87], [-0.29, 10.88, 41.04], [-4.58, 8.25, 41.01], [0.48, 2.39, 41.01], [4.8, 5.06, 40.97], [0.65, 8.01, 40.64], [-3.69, 5.33, 40.6], [-0.42, 5.31, 40.59], [3.87, 7.93, 40.57], [2.18, 4.21, 39.74], [-1.98, 9.07, 39.74], [2.18, 6.75, 39.74], [-2.02, 6.52, 39.73], [4.25, 3.7, 39.39], [0.1, 9.58, 39.38], [0.1, 3.7, 39.36], [-4.07, 3.69, 39.35], [6.31, 6.52, 39.01], [-6.14, 6.75, 39.0], [-1.98, 3.18, 39.0], [2.18, 10.09, 39.0], [-4.45, 7.93, 38.17], [-0.41, 11.19, 38.15], [4.64, 5.33, 38.14], [0.64, 2.12, 38.11], [-3.51, 5.07, 37.77], [0.47, 8.27, 37.73], [3.74, 8.26, 37.72], [-0.29, 4.99, 37.7], [6.34, 7.15, 36.87], [-6.14, 6.13, 36.87], [-1.98, 3.81, 36.88], [2.14, 9.46, 36.86], [0.09, 0.75, 36.52], [-4.06, 6.64, 36.51], [4.26, 6.64, 36.49], [0.09, 6.64, 36.48], [2.14, 3.57, 36.14], [-1.98, 9.7, 36.13], [2.18, 6.12, 36.13], [-1.98, 7.15, 36.13], [-0.29, 10.88, 35.3], [-4.58, 8.25, 35.28], [0.48, 2.39, 35.27], [4.8, 5.06, 35.24], [0.64, 8.01, 34.93], [-3.68, 5.32, 34.83], [-0.38, 5.34, 34.81], [3.97, 7.89, 34.74], [2.18, 4.23, 34.04], [-1.99, 9.11, 34.01], [2.18, 6.73, 34.05], [-2.02, 6.54, 33.99], [4.23, 3.68, 33.65], [0.1, 9.55, 33.65], [0.14, 3.77, 33.53], [-4.05, 3.73, 33.56], [6.28, 6.57, 33.47], [-6.44, 6.73, 33.33], [-1.94, 3.15, 33.31], [2.23, 9.8, 33.23], [-4.47, 7.98, 32.41], [-0.12, 11.44, 32.76], [4.52, 5.46, 32.6], [0.67, 2.21, 32.25], [-3.26, 5.22, 31.94], [0.18, 8.34, 31.98], [4.18, 8.6, 31.58], [-0.23, 4.98, 31.88], [6.36, 7.03, 31.28], [-6.15, 6.0, 31.27], [-2.03, 3.6, 31.13], [2.08, 9.29, 31.02], [-0.01, 0.6, 30.9], [-4.29, 6.63, 31.03], [4.24, 6.55, 30.96], [0.31, 6.67, 30.94], [2.15, 2.92, 29.65], [-1.97, 9.4, 29.67], [2.25, 6.94, 30.66], [-0.68, 7.24, 29.32], [-0.31, 10.7, 29.85], [-4.49, 7.45, 29.15], [0.58, 1.58, 29.17], [4.63, 5.23, 29.55]], "relaxed_positions_A": [[-4.16, 5.47, 7.33], [-2.08, 10.12, 6.67], [-2.08, 8.82, 8.89], [-4.16, 7.35, 8.99], [-4.16, 5.87, 11.09], [-2.08, 10.27, 11.03], [-2.08, 8.83, 13.13], [-4.16, 7.36, 13.13], [-4.16, 5.89, 15.21], [-2.08, 10.3, 15.21], [-2.08, 8.83, 17.29], [-4.16, 7.36, 17.29], [-4.16, 5.89, 19.37], [-2.08, 10.3, 19.37], [-2.08, 8.83, 21.46], [-4.16, 7.36, 21.46], [-4.18, 5.84, 23.51], [6.24, 4.48, 23.44], [-2.04, 8.7, 25.33], [-4.22, 7.42, 25.51], [-4.22, 5.94, 27.53], [-1.89, 10.29, 27.24], [-0.0, 11.35, 7.33], [2.08, 4.23, 6.67], [2.08, 2.93, 8.89], [0.0, 1.47, 8.99], [0.0, 11.75, 11.09], [2.08, 4.38, 11.03], [2.08, 2.94, 13.13], [0.0, 1.47, 13.13], [0.0, 0.0, 15.21], [2.08, 4.41, 15.21], [2.08, 2.94, 17.29], [0.0, 1.47, 17.29], [0.0, 0.0, 19.37], [2.08, 4.41, 19.37], [2.08, 2.94, 21.46], [0.0, 1.47, 21.46], [0.01, 0.04, 23.57], [2.1, 4.45, 23.48], [1.98, 2.96, 25.52], [-0.04, 1.47, 25.69], [-8.05, 5.81, 27.76], [1.88, 4.52, 27.54], [-0.0, 5.47, 7.33], [2.08, 10.12, 6.67], [2.08, 8.82, 8.89], [0.0, 7.35, 8.99], [0.0, 5.87, 11.09], [2.08, 10.27, 11.03], [2.08, 8.83, 13.13], [0.0, 7.36, 13.13], [0.0, 5.89, 15.21], [2.08, 10.3, 15.21], [2.08, 8.83, 17.29], [0.0, 7.36, 17.29], [0.0, 5.89, 19.37], [2.08, 10.3, 19.37], [2.08, 8.83, 21.46], [0.0, 7.36, 21.46], [-0.01, 5.84, 23.5], [2.06, 10.28, 23.57], [2.12, 8.9, 25.74], [0.07, 7.36, 25.54], [-0.35, 6.03, 27.64], [-6.08, 4.29, 27.92], [4.16, 5.47, 7.33], [-2.08, 4.23, 6.67], [-2.08, 2.93, 8.89], [4.16, 7.35, 8.99], [4.16, 5.87, 11.09], [-2.08, 4.38, 11.03], [-2.08, 2.94, 13.13], [4.16, 7.36, 13.13], [4.16, 5.89, 15.21], [-2.08, 4.41, 15.21], [-2.08, 2.94, 17.29], [4.16, 7.36, 17.29], [4.16, 5.89, 19.37], [-2.08, 4.41, 19.37], [-2.08, 2.94, 21.46], [4.16, 7.36, 21.46], [4.16, 5.95, 23.58], [-2.09, 4.37, 23.6], [-2.1, 3.02, 25.82], [4.17, 7.37, 25.72], [4.2, 5.54, 27.51], [-2.22, 4.42, 27.98], [-3.6, 5.4, 49.36], [0.51, 7.98, 49.31], [3.66, 8.23, 48.97], [-0.51, 4.76, 49.01], [6.4, 6.89, 48.41], [-6.3, 6.91, 48.17], [-2.37, 3.96, 48.53], [1.89, 9.2, 48.48], [-0.08, 0.79, 47.79], [-4.28, 6.5, 47.93], [4.44, 6.78, 47.88], [0.11, 6.42, 48.15], [2.04, 3.32, 47.71], [-2.06, 9.45, 47.61], [2.29, 5.98, 47.65], [-1.87, 7.07, 47.55], [-0.25, 10.82, 46.82], [-4.2, 8.45, 47.14], [0.16, 2.5, 46.78], [4.95, 5.06, 46.67], [1.03, 8.24, 46.57], [-3.67, 5.21, 46.46], [-0.08, 5.57, 46.13], [4.07, 7.8, 46.18], [2.23, 3.86, 45.57], [-1.88, 8.95, 45.5], [2.15, 6.64, 45.63], [-1.95, 6.52, 45.49], [4.27, 3.71, 45.2], [0.18, 9.63, 45.17], [0.09, 3.71, 45.12], [-4.06, 3.65, 45.09], [6.27, 6.51, 44.8], [-6.14, 6.76, 44.72], [-1.96, 3.22, 44.75], [2.21, 10.14, 44.72], [-4.45, 7.92, 43.93], [-0.42, 11.19, 43.91], [4.64, 5.33, 43.91], [0.64, 2.11, 43.87], [-3.51, 5.06, 43.54], [0.47, 8.27, 43.5], [3.74, 8.25, 43.49], [-0.29, 4.98, 43.47], [6.34, 7.14, 42.64], [-6.14, 6.12, 42.64], [-1.98, 3.8, 42.64], [2.14, 9.45, 42.63], [0.09, 0.75, 42.29], [-4.07, 6.63, 42.28], [4.26, 6.63, 42.26], [0.09, 6.63, 42.25], [2.14, 3.57, 41.91], [-1.98, 9.69, 41.9], [2.18, 6.11, 41.9], [-1.98, 7.14, 41.9], [-0.29, 10.87, 41.07], [-4.58, 8.24, 41.04], [0.48, 2.38, 41.04], [4.8, 5.05, 41.0], [0.65, 8.0, 40.67], [-3.69, 5.32, 40.63], [-0.42, 5.3, 40.62], [3.87, 7.92, 40.6], [2.18, 4.2, 39.77], [-1.98, 9.06, 39.77], [2.18, 6.74, 39.77], [-2.02, 6.51, 39.76], [4.25, 3.69, 39.42], [0.1, 9.58, 39.41], [0.1, 3.69, 39.39], [-4.07, 3.69, 39.38], [6.31, 6.51, 39.04], [-6.14, 6.75, 39.03], [-1.98, 3.17, 39.03], [2.18, 10.08, 39.03], [-4.45, 7.92, 38.2], [-0.42, 11.19, 38.18], [4.64, 5.33, 38.17], [0.64, 2.11, 38.14], [-3.51, 5.06, 37.8], [0.47, 8.27, 37.76], [3.74, 8.25, 37.75], [-0.29, 4.98, 37.73], [6.34, 7.14, 36.9], [-6.14, 6.12, 36.9], [-1.98, 3.8, 36.91], [2.14, 9.45, 36.89], [0.09, 0.75, 36.55], [-4.07, 6.63, 36.54], [4.26, 6.63, 36.52], [0.09, 6.63, 36.51], [2.14, 3.57, 36.17], [-1.98, 9.69, 36.16], [2.18, 6.11, 36.16], [-1.98, 7.14, 36.16], [-0.29, 10.87, 35.33], [-4.58, 8.24, 35.31], [0.48, 2.38, 35.3], [4.8, 5.05, 35.27], [0.65, 8.01, 34.97], [-3.68, 5.32, 34.85], [-0.38, 5.34, 34.85], [3.95, 7.89, 34.78], [2.18, 4.23, 34.07], [-1.99, 9.08, 34.05], [2.18, 6.74, 34.08], [-2.01, 6.54, 34.03], [4.24, 3.68, 33.68], [0.1, 9.54, 33.67], [0.14, 3.76, 33.57], [-4.05, 3.71, 33.59], [6.32, 6.57, 33.47], [-6.38, 6.73, 33.35], [-1.94, 3.17, 33.35], [2.24, 9.79, 33.26], [-4.51, 7.93, 32.48], [-0.17, 11.38, 32.75], [4.56, 5.44, 32.62], [0.66, 2.18, 32.32], [-3.28, 5.22, 31.94], [0.19, 8.3, 32.02], [4.19, 8.59, 31.64], [-0.23, 4.98, 31.91], [6.37, 7.04, 31.31], [-6.15, 6.0, 31.29], [-2.02, 3.62, 31.16], [2.1, 9.26, 31.05], [0.01, 0.6, 30.92], [-4.29, 6.64, 31.02], [4.28, 6.53, 30.98], [0.32, 6.65, 30.94], [2.16, 2.95, 29.63], [-1.96, 9.42, 29.66], [2.28, 6.93, 30.72], [-0.63, 7.26, 29.33], [-0.33, 10.73, 29.84], [-4.5, 7.46, 29.16], [0.6, 1.6, 29.2], [4.64, 5.2, 29.58]], "largest_force_eV_per_A": 0.06}, "notes_on_the_results": {"warnings": ["The joined cell has rearranged, moving an atom of O in BiScO₃ by 1.7 Å, and another search could end elsewhere.", "The crystals have begun to react or mix, and the values include that. These atoms have lost at least half of their shortest bonds to their own crystal, and are bonded to the other: 1 O of BiScO₃ (from Sc to In).", "Alone, the slab of BiScO₃ has rearranged, moving an atom of Bi by 1.3 Å, much as in the joined cell. Its bare levels are that slab's, and the work is measured against it."]}, "run_times": ["structure search with the learned potential PET-MAD and D3 (228 atoms): 875 s on 16 vCPUs (AMD EPYC).", "r²SCAN+rVV10 potentials and edges of a bulk crystal in our DFT code, 2 runs (2 to 20 atoms): 12 to 13 s each on 16 vCPUs (AMD EPYC, Intel Xeon).", "HSE06 band edges of a bulk crystal in our DFT code (2 atoms): 19 s on 16 vCPUs (Intel Xeon).", "HSE06 band edges of a bulk crystal in our DFT code (20 atoms): 8 s on 60 vCPUs (AMD EPYC).", "r²SCAN+rVV10 relaxation of a slab in our DFT code, 3 runs (88 to 228 atoms): 113 to 553 s each on 16 vCPUs (AMD EPYC, Intel Xeon).", "r²SCAN+rVV10 single point of a slab in our DFT code, 3 runs (88 to 228 atoms): 33 to 248 s each on 16 vCPUs (AMD EPYC)."]}